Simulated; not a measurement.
{"material": "R-3m RbLuS₂(10-14) on P2₁/c As₂Se₃(010)", "family": "junctions of semiconductors and insulators", "design": {"substrate": "As2Se3", "film": "RbLuS2", "fit": 1}, "method": "One abrupt interface between two stoichiometric slabs in vacuum, at 0 K, with the film strained to the substrate. Indices are on the axes of each space group's standard setting. Each crystal was relaxed beforehand in r²SCAN+rVV10 in VASP. The learned potential PET-MAD ranked its faces and endings, and with D3 chose the arrangement, and but for magnetic metals and some other magnets set the film's thinning and inner displacements and each slab's far face, which DFT holds as they are. r²SCAN+rVV10 in our DFT code (PAW, 480 eV, dipole correction) relaxed up to 6 Å on each side of the interface, and the same atoms of each slab alone, for up to three pairs of endings. The values are those of the pair with the highest work of separation less the cost of its two cuts, which is the potential's less what the bare slabs gain in DFT. Band edges are those of the unstrained bulk crystals in HSE06, plus any spin–orbit shift from r²SCAN in VASP, lined up by the atoms' potentials in each slab's middle, and followed to the interface along any field there.", "check_against_measurements": {"summary": "The valence offsets were compared with published measurements on 103 pairs, whatever face was measured, and the conduction offsets on 40, many of them derived from measured gaps. They were 0.91 and 0.93 eV off (root mean square). Half of the valence offsets were within 0.38 eV, but 19 missed by over 1 eV, and the worst by 3.9 eV. Sorted afterwards, those with a face that is said to be made neutral by a partly filled plane, or with a warning of a field, did no better than predicting no change, and those with a gap of over 6 eV were about 1.2 eV off. The work and the dipole are unchecked. About a fifth of the library was added after this comparison: most of its magnets, ordered alloys and semimetals, every crystal of over 24 atoms, and those with Pr, Nd or a noble gas.", "properties": {"valence offset": {"bar": "missed, with a mean error in a change of 0.92 eV, against a bar of 0.35 and 1.76 for predicting no change", "least_change_taken_as_resolved": "0.95 eV"}, "conduction offset": {"bar": "missed, with a mean error in a change of 0.70 eV, against a bar of 0.35 and 1.42 for predicting no change", "least_change_taken_as_resolved": "0.95 eV"}}}, "known_limit": "Where our DFT code holds a lanthanide's 4f shell in the core, it uses pslibrary's PAW files with an added f projector. That projector was set by agreement with VASP, so a repeat in VASP isn't wholly independent.", "warnings": ["The 4f electrons of Lu are held in the core, as for a trivalent atom, by pslibrary's PAW files with an added f projector that was set by agreement with VASP.", "Nothing tests how far the two crystals would react in time, or whether this interface could be grown. Other faces, endings or oxygen contents can give very different values."], "substrate": {"formula": "As2Se3", "space_group": "P2_1/c", "lattice_lengths_A": [4.306, 9.982, 12.828], "face": "(010)", "cells_in_the_ending": 1, "outer_planes_before_relaxing": "Se₂, As₂Se at 1.0 Å, As₂Se at 2.2 Å, Se₂ at 3.0 Å", "on_the_relaxed_bare_face": "each element's outermost atom lies at a depth of 0.0 Å for Se and 0.8 Å for As", "hse06_gap_eV": 1.96, "r2scan_rvv10_gap_without_spin_orbit_coupling_eV": 1.47, "spin_orbit_coupling_included": true, "bare_ionisation_energy_eV": 5.66, "bare_electron_affinity_eV": 3.69}, "film": {"formula": "RbLuS2", "space_group": "R-3m", "lattice_lengths_A": [3.949, 3.949, 22.801], "face": "(10-14)", "cells_in_the_ending": 1, "outer_planes_before_relaxing": "RbLuS, S at 0.5 Å, RbLuS at 3.1 Å", "on_the_relaxed_bare_face": "each element's outermost atom lies at a depth of 0.0 Å for Rb, 0.1 Å for S and 0.6 Å for Lu", "note": "The lattice lengths are the unstrained crystal's, and the bare levels the strained film's.", "hse06_gap_eV": 3.23, "r2scan_rvv10_gap_without_spin_orbit_coupling_eV": 2.69, "spin_orbit_coupling_included": true, "bare_ionisation_energy_eV": 5.05, "bare_electron_affinity_eV": 1.82}, "fit": "3 cells of RbLuS₂(10-14) on 2 of As₂Se₃(010), with [20-2-1] along [100], in 104.4 Å² and 184 atoms; the film is strained by +2.4% and −2.9% in the plane and +0.6% along its normal", "values": {"valence_offset_eV": 0.06, "conduction_offset_eV": 1.33, "work_of_separation_J_per_m2": 0.38, "shortest_distance_across_A": 3.23, "interface_dipole_eV": -0.54, "alignment": "between types I and II, as the two valence edges are nearly level"}, "standard_errors": {}, "definitions": {"valence_offset_eV": "The film's valence edge less the substrate's.", "conduction_offset_eV": "The film's conduction edge less the substrate's.", "work_of_separation_J_per_m2": "The energy to part the interface into two relaxed slabs, with the film still strained.", "shortest_distance_across_A": "The shortest distance between an atom of the substrate and one of the film.", "interface_dipole_eV": "How far joining raises the film's levels against the substrate's, from where a common vacuum level puts them."}, "search": ["the learned potential PET-MAD, with D3's dispersion, relaxed 32 placings, and has a work of separation of 0.41 J/m² for this one", "As₂Se₃ ends, before relaxing and in one cell of its face, in Se₂, As₂Se at 1.0 Å, As₂Se at 2.2 Å, Se₂ at 3.0 Å", "RbLuS₂ ends, before relaxing and in one cell of its face, in RbLuS, S at 0.5 Å, RbLuS at 3.1 Å"], "other_endings": [], "bonding": "shortest distance across 3.23 Å (S–Se, the film's atom first); contacts within 1.17 times their covalent radii and 0.7 Å of both atoms' shortest: Lu–Se 1.9 per nm² at 3.23–3.36 Å, Rb–Se 1.9 per nm² at 3.23–3.27 Å, Rb–As 1.9 per nm² at 3.65–3.70 Å", "structure": {"cell_A": [[8.613, 0.0, 0.0], [-0.109, 12.122, 0.0], [0.0, 0.0, 57.6]], "symbols": "Se Se As As Se Se As As Se Se Se Se As As Se Se As As Se Se Se Se As As Se Se As As Se Se Se Se As As Se Se As As Se Se Se Se As As Se Se As As Se Se Se Se As As Se Se As As Se Se Se Se As As Se Se As As Se Se Se Se As As Se Se As As Se Se Se Se As As Se Se As As Se Se Se Se As As Se Se As As Se Se S Rb Lu S S Rb Lu S S Rb Lu S S Rb Lu S S Rb Lu S S Rb Lu S S Rb Lu S S Rb Lu S S Rb Lu S S Rb Lu S S Rb Lu S S Rb Lu S S Rb Lu S S Rb Lu S S Rb Lu S S Rb Lu S S Rb Lu S S Rb Lu S S Rb Lu S S Rb Lu S S Rb Lu S", "substrate_atoms": 100, "positions_from_the_learned_potential_A": [[2.31, 10.37, 6.88], [2.38, 4.96, 7.03], [3.85, 12.05, 7.72], [3.94, 3.3, 7.87], [0.33, 7.64, 7.92], [2.53, 1.57, 8.86], [1.75, 9.35, 8.96], [1.75, 6.02, 9.08], [0.17, 11.0, 9.78], [0.22, 4.33, 9.96], [4.12, 7.92, 11.86], [4.18, 1.18, 12.14], [2.62, 6.2, 12.71], [2.61, 2.86, 12.92], [1.81, 10.65, 12.97], [4.01, 4.59, 13.93], [0.4, 8.92, 13.98], [0.52, 0.13, 14.2], [1.97, 7.25, 14.76], [2.02, 1.86, 15.04], [2.17, 10.26, 16.85], [2.23, 4.88, 17.14], [3.68, 11.99, 17.7], [3.8, 3.2, 17.92], [0.18, 7.53, 17.96], [2.39, 1.47, 18.92], [1.59, 9.26, 18.97], [1.58, 5.93, 19.19], [0.02, 10.94, 19.75], [0.07, 4.2, 20.03], [4.12, 7.92, 21.84], [4.18, 1.18, 22.13], [2.62, 6.2, 22.69], [2.61, 2.86, 22.91], [1.81, 10.65, 22.95], [4.01, 4.59, 23.91], [0.4, 8.92, 23.96], [0.52, 0.13, 24.18], [1.97, 7.25, 24.74], [2.02, 1.86, 25.03], [2.43, 10.24, 26.94], [2.51, 4.99, 27.08], [3.86, 12.04, 27.72], [3.97, 3.21, 27.8], [0.39, 7.59, 28.28], [2.51, 1.53, 28.82], [1.88, 9.32, 29.12], [1.91, 5.91, 29.23], [0.36, 11.08, 29.74], [0.42, 4.13, 29.83], [6.62, 10.37, 6.88], [6.69, 4.96, 7.03], [8.16, 12.05, 7.72], [8.25, 3.3, 7.87], [4.64, 7.64, 7.92], [6.84, 1.57, 8.86], [6.05, 9.35, 8.96], [6.05, 6.02, 9.08], [4.48, 11.0, 9.78], [4.52, 4.33, 9.96], [8.43, 7.92, 11.86], [8.48, 1.18, 12.14], [6.92, 6.2, 12.71], [6.91, 2.86, 12.92], [6.11, 10.65, 12.97], [8.32, 4.59, 13.93], [4.71, 8.92, 13.98], [4.82, 0.13, 14.2], [6.28, 7.25, 14.76], [6.33, 1.86, 15.04], [6.48, 10.26, 16.85], [6.53, 4.88, 17.14], [7.99, 11.99, 17.7], [8.1, 3.2, 17.92], [4.49, 7.53, 17.96], [6.7, 1.47, 18.92], [5.9, 9.26, 18.97], [5.89, 5.93, 19.19], [4.33, 10.94, 19.75], [4.38, 4.2, 20.03], [8.43, 7.92, 21.84], [8.48, 1.18, 22.13], [6.92, 6.2, 22.69], [6.91, 2.86, 22.91], [6.11, 10.65, 22.95], [8.32, 4.59, 23.91], [4.71, 8.92, 23.96], [4.82, 0.13, 24.18], [6.28, 7.25, 24.74], [6.33, 1.86, 25.03], [6.62, 10.22, 27.06], [6.67, 4.99, 27.19], [8.21, 11.98, 27.65], [8.3, 3.27, 27.71], [4.65, 7.59, 28.33], [6.98, 1.53, 28.84], [6.04, 9.39, 29.22], [6.08, 5.85, 29.32], [4.48, 11.15, 29.89], [4.55, 4.06, 30.0], [6.59, 5.64, 50.66], [0.6, 3.61, 50.72], [4.97, 3.61, 50.18], [3.1, 5.63, 50.17], [4.92, 3.62, 47.61], [7.45, 5.63, 47.5], [3.07, 5.63, 47.48], [1.29, 7.64, 47.24], [3.22, 5.62, 44.79], [5.75, 3.61, 44.53], [1.44, 3.61, 44.53], [8.24, 5.65, 44.27], [1.53, 3.6, 41.84], [4.02, 5.63, 41.58], [8.33, 5.63, 41.58], [6.51, 7.67, 41.32], [8.41, 5.62, 38.89], [2.33, 3.61, 38.63], [6.64, 3.61, 38.63], [4.82, 5.65, 38.37], [6.77, 3.62, 35.94], [0.61, 5.65, 35.64], [4.99, 5.64, 35.67], [3.14, 7.66, 35.53], [5.03, 5.69, 33.01], [7.55, 7.66, 32.03], [3.18, 7.65, 32.96], [1.52, 5.64, 32.54], [6.62, 1.6, 50.66], [0.53, 11.7, 50.72], [4.9, 11.7, 50.18], [3.14, 1.59, 50.17], [4.85, 11.7, 47.61], [7.48, 1.59, 47.5], [3.11, 1.59, 47.48], [1.33, 3.6, 47.24], [3.26, 1.58, 44.79], [5.68, 11.69, 44.53], [1.37, 11.7, 44.53], [8.27, 1.61, 44.27], [1.46, 11.68, 41.84], [4.06, 1.59, 41.58], [8.36, 1.59, 41.58], [6.55, 3.63, 41.32], [8.45, 1.58, 38.89], [2.26, 11.69, 38.63], [6.56, 11.7, 38.63], [4.85, 1.61, 38.37], [6.7, 11.72, 35.94], [0.68, 1.6, 35.68], [4.99, 1.59, 35.67], [3.18, 3.62, 35.49], [5.02, 1.59, 33.03], [7.46, 3.56, 32.61], [3.19, 3.6, 32.87], [1.55, 1.57, 32.59], [6.55, 9.69, 50.66], [0.56, 7.65, 50.72], [4.94, 7.65, 50.18], [3.07, 9.67, 50.17], [4.89, 7.66, 47.61], [7.41, 9.67, 47.5], [3.03, 9.67, 47.48], [1.25, 11.68, 47.24], [3.18, 9.66, 44.79], [5.71, 7.65, 44.53], [1.4, 7.65, 44.53], [8.2, 9.69, 44.27], [1.49, 7.64, 41.84], [3.98, 9.67, 41.58], [8.29, 9.68, 41.58], [6.47, 11.71, 41.32], [8.38, 9.66, 38.89], [2.29, 7.65, 38.63], [6.6, 7.65, 38.63], [4.78, 9.69, 38.37], [6.73, 7.66, 35.95], [0.56, 9.67, 35.58], [4.96, 9.68, 35.67], [3.11, 11.67, 35.48], [5.0, 9.64, 33.0], [7.38, 11.77, 32.5], [3.12, 11.7, 32.87], [1.5, 9.63, 32.46]], "relaxed_positions_A": [[2.31, 10.37, 6.88], [2.38, 4.96, 7.03], [3.85, 12.05, 7.72], [3.94, 3.3, 7.87], [0.33, 7.64, 7.92], [2.53, 1.57, 8.86], [1.75, 9.35, 8.96], [1.75, 6.02, 9.08], [0.17, 11.0, 9.78], [0.22, 4.33, 9.96], [4.12, 7.92, 11.86], [4.18, 1.18, 12.14], [2.62, 6.2, 12.71], [2.61, 2.86, 12.92], [1.81, 10.65, 12.97], [4.01, 4.59, 13.93], [0.4, 8.92, 13.98], [0.52, 0.13, 14.2], [1.97, 7.25, 14.76], [2.02, 1.86, 15.04], [2.17, 10.26, 16.85], [2.23, 4.88, 17.14], [3.68, 11.99, 17.7], [3.8, 3.2, 17.92], [0.18, 7.53, 17.96], [2.39, 1.47, 18.92], [1.59, 9.26, 18.97], [1.58, 5.93, 19.19], [0.02, 10.94, 19.75], [0.07, 4.2, 20.03], [4.12, 7.92, 21.84], [4.18, 1.18, 22.13], [2.62, 6.2, 22.69], [2.61, 2.86, 22.91], [1.81, 10.65, 22.95], [4.01, 4.59, 23.91], [0.4, 8.92, 23.96], [0.52, 0.13, 24.18], [1.97, 7.25, 24.74], [2.02, 1.86, 25.03], [2.42, 10.2, 26.95], [2.49, 4.97, 27.1], [3.85, 12.01, 27.69], [3.97, 3.2, 27.79], [0.38, 7.57, 28.28], [2.52, 1.51, 28.82], [1.86, 9.31, 29.16], [1.89, 5.89, 29.27], [0.34, 11.07, 29.77], [0.41, 4.1, 29.87], [6.62, 10.37, 6.88], [6.69, 4.96, 7.03], [8.16, 12.05, 7.72], [8.25, 3.3, 7.87], [4.64, 7.64, 7.92], [6.84, 1.57, 8.86], [6.05, 9.35, 8.96], [6.05, 6.02, 9.08], [4.48, 11.0, 9.78], [4.52, 4.33, 9.96], [8.43, 7.92, 11.86], [8.48, 1.18, 12.14], [6.92, 6.2, 12.71], [6.91, 2.86, 12.92], [6.11, 10.65, 12.97], [8.32, 4.59, 13.93], [4.71, 8.92, 13.98], [4.82, 0.13, 14.2], [6.28, 7.25, 14.76], [6.33, 1.86, 15.04], [6.48, 10.26, 16.85], [6.53, 4.88, 17.14], [7.99, 11.99, 17.7], [8.1, 3.2, 17.92], [4.49, 7.53, 17.96], [6.7, 1.47, 18.92], [5.9, 9.26, 18.97], [5.89, 5.93, 19.19], [4.33, 10.94, 19.75], [4.38, 4.2, 20.03], [8.43, 7.92, 21.84], [8.48, 1.18, 22.13], [6.92, 6.2, 22.69], [6.91, 2.86, 22.91], [6.11, 10.65, 22.95], [8.32, 4.59, 23.91], [4.71, 8.92, 23.96], [4.82, 0.13, 24.18], [6.28, 7.25, 24.74], [6.33, 1.86, 25.03], [6.63, 10.2, 27.05], [6.68, 4.97, 27.2], [8.21, 11.96, 27.66], [8.31, 3.26, 27.73], [4.67, 7.56, 28.24], [6.98, 1.51, 28.84], [6.03, 9.35, 29.22], [6.06, 5.84, 29.34], [4.48, 11.13, 29.86], [4.55, 4.05, 29.99], [6.59, 5.64, 50.64], [0.6, 3.61, 50.71], [4.98, 3.61, 50.16], [3.11, 5.62, 50.15], [4.93, 3.61, 47.59], [7.45, 5.62, 47.48], [3.07, 5.62, 47.46], [1.29, 7.64, 47.22], [3.22, 5.61, 44.77], [5.75, 3.61, 44.51], [1.45, 3.61, 44.51], [8.24, 5.64, 44.25], [1.53, 3.59, 41.82], [4.02, 5.63, 41.56], [8.33, 5.63, 41.56], [6.51, 7.66, 41.3], [8.42, 5.61, 38.87], [2.33, 3.61, 38.61], [6.64, 3.61, 38.61], [4.82, 5.64, 38.35], [6.74, 3.61, 35.92], [0.6, 5.64, 35.63], [4.98, 5.63, 35.67], [3.14, 7.65, 35.5], [5.01, 5.67, 32.98], [7.53, 7.65, 32.14], [3.18, 7.64, 32.95], [1.52, 5.63, 32.49], [6.63, 1.6, 50.64], [0.53, 11.69, 50.71], [4.9, 11.69, 50.16], [3.15, 1.58, 50.15], [4.86, 11.69, 47.59], [7.49, 1.58, 47.48], [3.11, 1.58, 47.46], [1.33, 3.59, 47.22], [3.26, 1.57, 44.77], [5.68, 11.69, 44.51], [1.37, 11.69, 44.51], [8.28, 1.6, 44.25], [1.46, 11.67, 41.82], [4.06, 1.58, 41.56], [8.37, 1.59, 41.56], [6.55, 3.62, 41.3], [8.45, 1.57, 38.87], [2.26, 11.69, 38.61], [6.57, 11.69, 38.61], [4.86, 1.6, 38.35], [6.67, 11.71, 35.91], [0.67, 1.59, 35.68], [4.99, 1.59, 35.67], [3.18, 3.62, 35.48], [5.0, 1.59, 33.01], [7.46, 3.55, 32.65], [3.19, 3.58, 32.89], [1.55, 1.57, 32.57], [6.56, 9.68, 50.64], [0.57, 7.65, 50.71], [4.94, 7.65, 50.16], [3.07, 9.66, 50.15], [4.89, 7.65, 47.59], [7.42, 9.66, 47.48], [3.04, 9.67, 47.46], [1.26, 11.68, 47.22], [3.19, 9.65, 44.77], [5.72, 7.65, 44.51], [1.41, 7.65, 44.51], [8.21, 9.68, 44.25], [1.5, 7.63, 41.82], [3.99, 9.67, 41.56], [8.29, 9.67, 41.56], [6.48, 11.7, 41.3], [8.38, 9.65, 38.87], [2.3, 7.65, 38.61], [6.6, 7.65, 38.61], [4.79, 9.68, 38.35], [6.71, 7.66, 35.92], [0.55, 9.67, 35.59], [4.95, 9.67, 35.66], [3.11, 11.66, 35.47], [4.98, 9.64, 32.97], [7.38, 11.76, 32.55], [3.12, 11.71, 32.88], [1.5, 9.63, 32.41]], "largest_force_eV_per_A": 0.044}, "notes_on_the_results": {"warnings": ["In the slab of RbLuS₂, the elements' potentials have shifted from the bulk's by amounts that differ by 0.31 eV, and their mean places its edges."]}, "run_times": ["structure search with the learned potential PET-MAD and D3 (184 atoms): 338 s on 16 vCPUs (AMD EPYC).", "r²SCAN+rVV10 potentials and edges of a bulk crystal in our DFT code (20 atoms): 7 s on 16 vCPUs (AMD EPYC).", "HSE06 band edges of a bulk crystal in our DFT code (20 atoms): 35 s on 16 vCPUs (AMD EPYC).", "r²SCAN+rVV10 potentials and edges of a bulk crystal in our DFT code (4 atoms): 9 s on 16 vCPUs (AMD EPYC).", "HSE06 band edges of a bulk crystal in our DFT code (4 atoms): 22 s on 16 vCPUs (AMD EPYC).", "r²SCAN+rVV10 relaxation of a slab in our DFT code, 2 runs (84 to 184 atoms): 319 to 8,852 s each on 16 vCPUs (Intel Xeon).", "r²SCAN+rVV10 single point of a slab in our DFT code (184 atoms): 1,115 s on 60 vCPUs (Intel Xeon).", "r²SCAN+rVV10 relaxation of a slab in our DFT code (100 atoms): 208 s on 16 vCPUs (Intel Xeon).", "r²SCAN+rVV10 single point of a slab in our DFT code (100 atoms): 162 s on 16 vCPUs (Intel Xeon).", "r²SCAN+rVV10 single point of a slab in our DFT code (84 atoms): 165 s on 16 vCPUs (Intel Xeon)."]}